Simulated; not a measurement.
{"series": "Adsorption of the compounds MCl4 on Mo(110), with half a layer of O in threefold hollows (2×1), beyond DFT", "what_changes": "the central atom M", "about": "These values are gathered from the members' own records, and the series may have further members that aren't given here. A pair of members is compared in the methods that have both. The methods disagree on it if two put it in opposite orders, each by more than any stated margin, and it's otherwise too close to tell if one is within that margin. Signs are counted likewise. A percentage is null where the mean size is within the margin. Agreement between methods doesn't show that they're right.", "quantities": [{"quantity": "adsorption energy, in eV", "methods_and_checks": ["Plane-wave PAW DFT, with one adsorbate in a periodic slab's cell. A learned potential proposed the poses, r²SCAN+rVV10 relaxed the best, and the other functionals took its lowest structure, which they relaxed again on metals and left as it was elsewhere, so another form may be lower in them. Each value is for the lowest structure found in which the adsorbate stays whole, counted from the clean slab and the free adsorbate, and is negative for binding. A member that reacted in every start, or in effect in its lowest structure, is missing. Reactions weren't searched for and no barrier was calculated, so a member with no remark on a lower product may be only metastable too. Members can also differ in their cell, as each one's coverage shows, and unlike surfaces in their slab's thickness and in how fully they're ended. The methods beyond DFT are single points on r²SCAN+rVV10's structures. The RPA takes the whole slab and PBEsol's orbitals, and rSE adds renormalised single excitations. A CCSD(T)-corrected value is RPA+rSE's on the slab, or failing that r²SCAN+rVV10's, plus CCSD(T)'s difference from it on a capped cluster."], "members": [{"member": "SiCl4", "note": "0.9 per nm²; no bond to the surface; the search also met a lower product of a reaction, at -2.07 eV in r²SCAN+rVV10; in r²SCAN+rVV10 its class is unchecked against measurements; in RPA its class is unchecked against measurements", "RPA": -0.41, "r²SCAN+rVV10": -0.55, "rev-vdW-DF2": -0.44, "vdW-DF2": -0.43}, {"member": "TiCl4", "note": "0.9 per nm²; Ti bonded to the surface's O at 2.02 Å, with 1 Ti–Cl bond much stretched; the search also met a lower product of a reaction, at -3.24 eV in r²SCAN+rVV10; in r²SCAN+rVV10 its class is unchecked against measurements; its own record has a doubt; in RPA its class is unchecked against measurements", "RPA": -1.95, "r²SCAN+rVV10": -2.1, "rev-vdW-DF2": -1.75, "vdW-DF2": -1.15}, {"member": "HfCl4", "note": "0.9 per nm²; Hf bonded to the surface's O at 2.16 Å; the search also met a lower product of a reaction, at -2.80 eV in r²SCAN+rVV10; in r²SCAN+rVV10 its class is unchecked against measurements; in RPA its class is unchecked against measurements", "RPA": -2.3, "r²SCAN+rVV10": -2.45, "rev-vdW-DF2": -2.06, "vdW-DF2": -1.59}], "agreement": {"margin": 0.05, "all methods": {"on_each_member's_sign": {"agree": 3, "disagree": 0}, "on_each_pair's_order": {"agree": 3, "disagree": 0}}, "r²SCAN+rVV10 against RPA": {"on_each_member's_sign": {"agree": 3, "disagree": 0}, "on_each_pair's_order": {"agree": 3, "disagree": 0}, "mean_difference": -0.147, "mean_absolute_difference_as_percent_of_the_mean_size": 9.4, "mean_absolute_difference_in_changes_between_members_as_percent_of_their_mean_size": 0.5}, "rev-vdW-DF2 against RPA": {"on_each_member's_sign": {"agree": 3, "disagree": 0}, "on_each_pair's_order": {"agree": 3, "disagree": 0}, "mean_difference": 0.137, "mean_absolute_difference_as_percent_of_the_mean_size": 10.1, "mean_absolute_difference_in_changes_between_members_as_percent_of_their_mean_size": 14.3}, "vdW-DF2 against RPA": {"on_each_member's_sign": {"agree": 3, "disagree": 0}, "on_each_pair's_order": {"agree": 3, "disagree": 0}, "mean_difference": 0.497, "mean_absolute_difference_as_percent_of_the_mean_size": 32.8, "mean_absolute_difference_in_changes_between_members_as_percent_of_their_mean_size": 43.4}}}]}